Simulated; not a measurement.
{"material": "P6₃/mmc WS₂(0001) on R-3m SrNiF₆(11-20)", "family": "junctions of semiconductors and insulators", "design": {"substrate": "SrNiF6", "film": "WS2", "fit": 1}, "method": "One abrupt interface between two stoichiometric slabs in vacuum, at 0 K, with the film strained to the substrate. Indices are on the axes of each space group's standard setting. Each crystal was relaxed beforehand in r²SCAN+rVV10 in VASP. The learned potential PET-MAD ranked its faces and endings, and with D3 chose the arrangement, and but for magnetic metals and some other magnets set the film's thinning and inner displacements and each slab's far face, which DFT holds as they are. r²SCAN+rVV10 in our DFT code (PAW, 480 eV, dipole correction) relaxed up to 6 Å on each side of the interface, and the same atoms of each slab alone, for up to three pairs of endings. The values are those of the pair with the highest work of separation less the cost of its two cuts, which is the potential's less what the bare slabs gain in DFT. Band edges are those of the unstrained bulk crystals in HSE06, plus any spin–orbit shift from r²SCAN in VASP, lined up by the atoms' potentials in each slab's middle, and followed to the interface along any field there.", "check_against_measurements": {"summary": "The valence offsets were compared with published measurements on 103 pairs, whatever face was measured, and the conduction offsets on 40, many of them derived from measured gaps. They were 0.91 and 0.93 eV off (root mean square). Half of the valence offsets were within 0.38 eV, but 19 missed by over 1 eV, and the worst by 3.9 eV. Sorted afterwards, those with a face that is said to be made neutral by a partly filled plane, or with a warning of a field, did no better than predicting no change, and those with a gap of over 6 eV were about 1.2 eV off. The work and the dipole are unchecked. About a fifth of the library was added after this comparison: most of its magnets, ordered alloys and semimetals, every crystal of over 24 atoms, and those with Pr, Nd or a noble gas.", "properties": {"valence offset": {"bar": "missed, with a mean error in a change of 0.92 eV, against a bar of 0.35 and 1.76 for predicting no change", "least_change_taken_as_resolved": "0.95 eV"}, "conduction offset": {"bar": "missed, with a mean error in a change of 0.70 eV, against a bar of 0.35 and 1.42 for predicting no change", "least_change_taken_as_resolved": "0.95 eV"}}}, "warnings": ["Nothing tests how far the two crystals would react in time, or whether this interface could be grown. Other faces, endings or oxygen contents can give very different values."], "caution": "Some of these results are doubtful; see the notes after them.", "substrate": {"formula": "SrNiF6", "space_group": "R-3m", "lattice_lengths_A": [7.042, 7.042, 6.602], "face": "(11-20)", "cells_in_the_ending": 1, "outer_planes_before_relaxing": "F₂, SrNiF₂ at 1.2 Å, F₂ at 2.5 Å", "on_the_relaxed_bare_face": "each element's outermost atom lies at a depth of 0.0 Å for F, 1.2 Å for Ni and 1.4 Å for Sr", "hse06_gap_eV": 3.84, "r2scan_rvv10_gap_without_spin_orbit_coupling_eV": 2.03, "spin_orbit_coupling_included": true, "bare_ionisation_energy_eV": 10.81, "bare_electron_affinity_eV": 6.98}, "film": {"formula": "WS2", "space_group": "P6_3/mmc", "lattice_lengths_A": [3.167, 3.167, 12.419], "face": "(0001)", "cells_in_the_ending": 1, "outer_planes_before_relaxing": "S, W at 1.6 Å", "on_the_relaxed_bare_face": "each element's outermost atom lies at a depth of 0.0 Å for S and 1.5 Å for W", "note": "The lattice lengths are the unstrained crystal's, and the bare levels the strained film's.", "hse06_gap_eV": 1.5, "r2scan_rvv10_gap_without_spin_orbit_coupling_eV": 1.11, "spin_orbit_coupling_included": true, "bare_ionisation_energy_eV": 5.53, "bare_electron_affinity_eV": 4.03}, "fit": "9 cells of WS₂(0001) on 3 of SrNiF₆(11-20), with [4-510] along [2-201], in 80.5 Å² and 252 atoms; the film is strained by +2.9% and +0.1% in the plane and −0.2% along its normal", "values": {"valence_offset_eV": 3.11, "conduction_offset_eV": 0.78, "work_of_separation_J_per_m2": 0.37, "shortest_distance_across_A": 2.83, "interface_dipole_eV": -2.17, "alignment": "staggered (type II), with the lower conduction edge in SrNiF₆ and the higher valence edge in WS₂"}, "standard_errors": {}, "definitions": {"valence_offset_eV": "The film's valence edge less the substrate's.", "conduction_offset_eV": "The film's conduction edge less the substrate's.", "work_of_separation_J_per_m2": "The energy to part the interface into two relaxed slabs, with the film still strained.", "shortest_distance_across_A": "The shortest distance between an atom of the substrate and one of the film.", "interface_dipole_eV": "How far joining raises the film's levels against the substrate's, from where a common vacuum level puts them."}, "search": ["the learned potential PET-MAD, with D3's dispersion, relaxed 32 placings, and has a work of separation of 0.61 J/m² for this one", "SrNiF₆ ends, before relaxing and in one cell of its face, in F₂, SrNiF₂ at 1.2 Å, F₂ at 2.5 Å", "WS₂ ends, before relaxing and in one cell of its face, in S, W at 1.6 Å"], "other_endings": [], "bonding": "shortest distance across 2.83 Å (S–F, the film's atom first); contacts within 1.17 times their covalent radii and 0.7 Å of both atoms' shortest: none", "structure": {"cell_A": [[-6.104, 5.806, 0.0], [-7.765, -5.806, 0.0], [0.0, 0.0, 57.6]], "symbols": "F F Sr Ni F F F F F F Sr Ni F F F F F F Sr Ni F F F F F F Sr Ni F F F F F F Sr Ni F F F F F F Sr Ni F F F F F F Sr Ni F F F F F F Sr Ni F F F F F F Sr Ni F F F F F F Sr Ni F F F F F F Sr Ni F F F F F F Sr Ni F F F F F F Sr Ni F F F F F F Sr Ni F F F F F F Sr Ni F F F F F F Sr Ni F F F F F F Sr Ni F F F F F F Sr Ni F F F F S W S S W S S W S S W S S W S S W S S W S S W S S W S S W S S W S S W S S W S S W S S W S S W S S W S S W S S W S S W S S W S S W S S W S S W S S W S S W S S W S S W S S W S S W S S W S S W S S W S S W S S W S S W S", "substrate_atoms": 144, "positions_from_the_learned_potential_A": [[-5.86, 0.7, 6.68], [-3.42, -0.68, 6.69], [-3.89, -2.89, 8.08], [-2.31, 0.01, 7.88], [-7.6, 4.23, 7.85], [-7.75, 1.6, 7.88], [-3.4, -0.64, 9.16], [-5.82, 0.64, 9.14], [-6.57, 3.53, 10.29], [-8.8, 2.3, 10.3], [-4.63, 0.0, 11.49], [-7.68, 2.91, 11.53], [-6.93, 1.3, 11.51], [-2.32, -1.29, 11.53], [-8.81, 2.3, 12.75], [-6.54, 3.51, 12.75], [-5.8, 0.61, 13.82], [-3.45, -0.61, 13.82], [-9.99, 2.9, 15.04], [-2.31, -0.0, 15.04], [-7.68, 4.19, 15.04], [-7.67, 1.62, 15.04], [-3.45, -0.61, 16.27], [-5.8, 0.61, 16.27], [-6.54, 3.51, 17.34], [-8.81, 2.3, 17.34], [-4.62, -0.0, 18.56], [-7.67, 2.9, 18.56], [-6.94, 1.28, 18.56], [-2.31, -1.28, 18.56], [-8.81, 2.3, 19.79], [-6.54, 3.51, 19.79], [-5.8, 0.61, 20.86], [-3.45, -0.61, 20.86], [-9.99, 2.9, 22.0], [-2.31, -0.0, 22.08], [-7.65, 4.2, 22.1], [-7.7, 1.6, 22.1], [-3.43, -0.64, 23.33], [-5.82, 0.64, 23.33], [-6.6, 3.55, 24.54], [-8.74, 2.25, 24.52], [-9.23, -0.02, 25.4], [-7.69, 2.9, 25.79], [-6.8, 1.33, 25.85], [-2.46, -1.34, 25.82], [-8.77, 2.13, 27.01], [-6.64, 3.67, 27.04], [-1.24, 0.7, 6.68], [-12.67, -0.68, 6.69], [-5.37, 2.91, 8.08], [-11.56, 0.01, 7.88], [-10.74, -1.58, 7.85], [-3.13, 1.6, 7.88], [-12.65, -0.64, 9.16], [-1.2, 0.64, 9.14], [-9.71, -2.28, 10.29], [-4.18, 2.3, 10.3], [-0.01, 0.0, 11.49], [-10.82, -2.9, 11.53], [-2.31, 1.3, 11.51], [-11.56, -1.29, 11.53], [-4.19, 2.3, 12.75], [-9.68, -2.3, 12.75], [-1.18, 0.61, 13.82], [-12.69, -0.61, 13.82], [-5.36, 2.9, 15.04], [-11.56, -0.0, 15.04], [-10.82, -1.62, 15.04], [-3.05, 1.62, 15.04], [-12.69, -0.61, 16.27], [-1.18, 0.61, 16.27], [-9.68, -2.3, 17.34], [-4.19, 2.3, 17.34], [-13.87, -0.0, 18.56], [-10.82, -2.9, 18.56], [-2.32, 1.28, 18.56], [-11.55, -1.28, 18.56], [-4.19, 2.3, 19.79], [-9.68, -2.3, 19.79], [-1.18, 0.61, 20.86], [-12.69, -0.61, 20.86], [-5.37, 2.91, 22.0], [-11.56, -0.0, 22.08], [-10.8, -1.61, 22.1], [-3.08, 1.6, 22.11], [-12.67, -0.64, 23.33], [-1.2, 0.63, 23.33], [-9.74, -2.29, 24.53], [-4.16, 2.28, 24.56], [-4.63, -0.01, 25.39], [-10.82, -2.89, 25.81], [-2.24, 1.31, 25.87], [-11.64, -1.3, 25.84], [-4.15, 2.24, 27.06], [-9.71, -2.17, 27.02], [-10.48, 0.7, 6.68], [-8.04, -0.68, 6.69], [-8.51, -2.89, 8.08], [-6.94, 0.01, 7.88], [-6.12, -1.58, 7.85], [-6.27, -4.21, 7.88], [-8.02, -0.64, 9.16], [-10.45, 0.64, 9.14], [-5.09, -2.28, 10.29], [-7.32, -3.51, 10.3], [-9.25, 0.0, 11.49], [-6.2, -2.9, 11.53], [-11.55, 1.3, 11.51], [-6.94, -1.29, 11.53], [-7.33, -3.51, 12.75], [-5.06, -2.3, 12.75], [-10.42, 0.61, 13.82], [-8.07, -0.61, 13.82], [-8.51, -2.9, 15.04], [-6.93, -0.0, 15.04], [-6.2, -1.62, 15.04], [-6.19, -4.19, 15.04], [-8.07, -0.61, 16.27], [-10.42, 0.61, 16.27], [-5.06, -2.3, 17.34], [-7.33, -3.51, 17.34], [-9.25, -0.0, 18.56], [-6.19, -2.9, 18.56], [-11.56, 1.28, 18.56], [-6.93, -1.28, 18.56], [-7.33, -3.51, 19.79], [-5.06, -2.3, 19.79], [-10.42, 0.61, 20.86], [-8.07, -0.61, 20.86], [-8.51, -2.91, 22.0], [-6.93, -0.0, 22.08], [-6.17, -1.6, 22.1], [-6.21, -4.2, 22.11], [-8.04, -0.64, 23.33], [-10.44, 0.63, 23.32], [-5.1, -2.28, 24.5], [-7.29, -3.53, 24.51], [-0.01, 0.01, 25.41], [-6.17, -2.92, 25.77], [-11.44, 1.3, 25.78], [-7.01, -1.33, 25.85], [-7.24, -3.67, 27.0], [-5.07, -2.23, 27.0], [-9.66, 1.89, 50.92], [-10.42, 0.18, 49.37], [-9.66, 1.89, 47.83], [-10.42, 0.17, 44.77], [-9.67, 1.89, 43.22], [-10.42, 0.17, 41.67], [-9.67, 1.89, 38.57], [-10.42, 0.17, 37.02], [-9.67, 1.89, 35.47], [-11.51, 1.66, 32.47], [-4.64, -2.43, 30.92], [-11.51, 1.67, 29.38], [-7.07, 3.83, 50.92], [-7.83, 2.11, 49.37], [-7.07, 3.83, 47.83], [-7.83, 2.11, 44.77], [-7.08, 3.82, 43.22], [-7.83, 2.11, 41.67], [-7.08, 3.82, 38.57], [-7.84, 2.11, 37.02], [-7.08, 3.82, 35.47], [-8.92, 3.6, 32.47], [-2.06, -0.5, 30.93], [-8.92, 3.61, 29.38], [-6.76, 0.6, 50.92], [-7.52, -1.11, 49.37], [-6.77, 0.6, 47.83], [-7.52, -1.12, 44.77], [-6.77, 0.6, 43.22], [-7.52, -1.12, 41.67], [-6.77, 0.6, 38.57], [-7.53, -1.12, 37.02], [-6.77, 0.6, 35.47], [-8.61, 0.38, 32.46], [-7.85, 2.09, 30.92], [-8.62, 0.37, 29.38], [-12.25, -0.04, 50.92], [-5.24, 4.05, 49.37], [-12.25, -0.04, 47.83], [-5.25, 4.04, 44.77], [-12.26, -0.05, 43.22], [-5.25, 4.04, 41.67], [-12.26, -0.05, 38.57], [-5.25, 4.04, 37.02], [-12.26, -0.05, 35.47], [-6.33, 5.53, 32.46], [-7.23, -4.35, 30.93], [-6.33, 5.54, 29.38], [-4.18, 2.54, 50.92], [-4.93, 0.82, 49.37], [-4.18, 2.54, 47.83], [-4.94, 0.82, 44.77], [-4.18, 2.53, 43.22], [-4.94, 0.82, 41.67], [-4.18, 2.53, 38.57], [-4.94, 0.82, 37.02], [-4.18, 2.53, 35.47], [-6.03, 2.31, 32.47], [-5.27, 4.01, 30.92], [-6.02, 2.3, 29.38], [-3.87, -0.69, 50.92], [-4.62, -2.4, 49.37], [-3.87, -0.69, 47.83], [-4.63, -2.41, 44.77], [-3.87, -0.69, 43.22], [-4.63, -2.41, 41.67], [-3.87, -0.69, 38.57], [-4.63, -2.41, 37.02], [-3.87, -0.69, 35.47], [-5.71, -0.92, 32.47], [-4.96, 0.8, 30.93], [-5.72, -0.91, 29.39], [-9.35, -1.33, 50.92], [-10.11, -3.05, 49.37], [-9.35, -1.33, 47.83], [-10.11, -3.05, 44.77], [-9.36, -1.34, 43.22], [-10.11, -3.05, 41.67], [-9.36, -1.34, 38.57], [-10.11, -3.05, 37.02], [-9.36, -1.34, 35.47], [-11.2, -1.56, 32.47], [-10.45, 0.15, 30.92], [-11.21, -1.57, 29.38], [-9.04, -4.56, 50.92], [-2.04, -0.47, 49.37], [-9.04, -4.56, 47.83], [-2.04, -0.47, 44.77], [-9.05, -4.56, 43.22], [-2.04, -0.47, 41.67], [-9.05, -4.56, 38.57], [-2.04, -0.47, 37.02], [-9.05, -4.56, 35.47], [-3.12, 1.02, 32.47], [-10.13, -3.07, 30.93], [-3.12, 1.01, 29.39], [-6.46, -2.62, 50.92], [-7.21, -4.34, 49.37], [-6.46, -2.62, 47.83], [-7.22, -4.34, 44.77], [-6.46, -2.63, 43.22], [-7.22, -4.34, 41.67], [-6.46, -2.63, 38.57], [-7.22, -4.34, 37.02], [-6.46, -2.63, 35.47], [-8.3, -2.85, 32.48], [-7.55, -1.15, 30.93], [-8.3, -2.85, 29.39]], "relaxed_positions_A": [[-5.86, 0.7, 6.68], [-3.42, -0.68, 6.69], [-3.89, -2.89, 8.08], [-2.31, 0.01, 7.88], [-7.6, 4.23, 7.85], [-7.75, 1.6, 7.88], [-3.4, -0.64, 9.16], [-5.82, 0.64, 9.14], [-6.57, 3.53, 10.29], [-8.8, 2.3, 10.3], [-4.63, 0.0, 11.49], [-7.68, 2.91, 11.53], [-6.93, 1.3, 11.51], [-2.32, -1.29, 11.53], [-8.81, 2.3, 12.75], [-6.54, 3.51, 12.75], [-5.8, 0.61, 13.82], [-3.45, -0.61, 13.82], [-9.99, 2.9, 15.04], [-2.31, 0.0, 15.04], [-7.68, 4.19, 15.04], [-7.67, 1.62, 15.04], [-3.45, -0.61, 16.27], [-5.8, 0.61, 16.27], [-6.54, 3.51, 17.34], [-8.81, 2.3, 17.34], [-4.62, 0.0, 18.56], [-7.67, 2.9, 18.56], [-6.94, 1.28, 18.56], [-2.31, -1.28, 18.56], [-8.81, 2.3, 19.79], [-6.54, 3.51, 19.79], [-5.8, 0.61, 20.86], [-3.45, -0.61, 20.86], [-9.98, 2.9, 22.08], [-2.31, -0.0, 22.08], [-7.67, 4.19, 22.09], [-7.68, 1.61, 22.09], [-3.44, -0.63, 23.31], [-5.81, 0.63, 23.32], [-6.59, 3.55, 24.48], [-8.75, 2.24, 24.46], [-9.23, -0.02, 25.44], [-7.68, 2.9, 25.73], [-6.82, 1.32, 25.76], [-2.44, -1.33, 25.74], [-8.76, 2.14, 26.92], [-6.63, 3.65, 26.95], [-1.24, 0.7, 6.68], [-12.67, -0.68, 6.69], [-5.37, 2.91, 8.08], [-11.56, 0.01, 7.88], [-10.74, -1.58, 7.85], [-3.13, 1.6, 7.88], [-12.65, -0.64, 9.16], [-1.2, 0.64, 9.14], [-9.71, -2.28, 10.29], [-4.18, 2.3, 10.3], [-0.01, 0.0, 11.49], [-10.82, -2.9, 11.53], [-2.31, 1.3, 11.51], [-11.56, -1.29, 11.53], [-4.19, 2.3, 12.75], [-9.68, -2.3, 12.75], [-1.18, 0.61, 13.82], [-12.69, -0.61, 13.82], [-5.36, 2.9, 15.04], [-11.56, 0.0, 15.04], [-10.82, -1.62, 15.04], [-3.05, 1.62, 15.04], [-12.69, -0.61, 16.27], [-1.18, 0.61, 16.27], [-9.68, -2.3, 17.34], [-4.19, 2.3, 17.34], [-13.87, 0.0, 18.56], [-10.82, -2.9, 18.56], [-2.32, 1.28, 18.56], [-11.55, -1.28, 18.56], [-4.19, 2.3, 19.79], [-9.68, -2.3, 19.79], [-1.18, 0.61, 20.86], [-12.69, -0.61, 20.86], [-5.36, 2.9, 22.08], [-11.56, -0.0, 22.08], [-10.81, -1.62, 22.09], [-3.06, 1.61, 22.1], [-12.68, -0.63, 23.32], [-1.19, 0.63, 23.32], [-9.72, -2.29, 24.46], [-4.17, 2.27, 24.48], [-4.63, -0.0, 25.43], [-10.82, -2.9, 25.73], [-2.26, 1.3, 25.77], [-11.62, -1.29, 25.76], [-4.16, 2.25, 26.95], [-9.7, -2.21, 26.93], [-10.48, 0.7, 6.68], [-8.04, -0.68, 6.69], [-8.51, -2.89, 8.08], [-6.94, 0.01, 7.88], [-6.12, -1.58, 7.85], [-6.27, -4.21, 7.88], [-8.02, -0.64, 9.16], [-10.45, 0.64, 9.14], [-5.09, -2.28, 10.29], [-7.32, -3.51, 10.3], [-9.25, 0.0, 11.49], [-6.2, -2.9, 11.53], [-11.55, 1.3, 11.51], [-6.94, -1.29, 11.53], [-7.33, -3.51, 12.75], [-5.06, -2.3, 12.75], [-10.42, 0.61, 13.82], [-8.07, -0.61, 13.82], [-8.51, -2.9, 15.04], [-6.93, 0.0, 15.04], [-6.2, -1.62, 15.04], [-6.19, -4.19, 15.04], [-8.07, -0.61, 16.27], [-10.42, 0.61, 16.27], [-5.06, -2.3, 17.34], [-7.33, -3.51, 17.34], [-9.25, 0.0, 18.56], [-6.19, -2.9, 18.56], [-11.56, 1.28, 18.56], [-6.93, -1.28, 18.56], [-7.33, -3.51, 19.79], [-5.06, -2.3, 19.79], [-10.42, 0.61, 20.86], [-8.07, -0.61, 20.86], [-8.5, -2.91, 22.07], [-6.93, -0.0, 22.08], [-6.19, -1.61, 22.08], [-6.2, -4.2, 22.09], [-8.05, -0.64, 23.32], [-10.43, 0.62, 23.31], [-5.09, -2.27, 24.44], [-7.29, -3.54, 24.46], [-0.01, 0.0, 25.44], [-6.17, -2.92, 25.71], [-11.46, 1.29, 25.71], [-6.99, -1.32, 25.77], [-7.25, -3.64, 26.92], [-5.06, -2.25, 26.9], [-9.64, 1.93, 51.07], [-10.39, 0.22, 49.52], [-9.64, 1.93, 47.97], [-10.4, 0.21, 44.92], [-9.64, 1.93, 43.37], [-10.4, 0.21, 41.82], [-9.64, 1.93, 38.72], [-10.4, 0.21, 37.17], [-9.64, 1.93, 35.62], [-11.51, 1.67, 32.5], [-4.65, -2.42, 30.95], [-11.51, 1.67, 29.41], [-7.05, 3.87, 51.07], [-7.81, 2.15, 49.52], [-7.05, 3.87, 47.97], [-7.81, 2.15, 44.92], [-7.05, 3.86, 43.37], [-7.81, 2.15, 41.82], [-7.05, 3.86, 38.72], [-7.81, 2.15, 37.17], [-7.05, 3.86, 35.62], [-8.92, 3.6, 32.5], [-2.06, -0.49, 30.96], [-8.93, 3.62, 29.41], [-6.74, 0.64, 51.07], [-7.5, -1.07, 49.52], [-6.74, 0.64, 47.97], [-7.5, -1.08, 44.92], [-6.74, 0.64, 43.37], [-7.5, -1.08, 41.82], [-6.75, 0.64, 38.72], [-7.5, -1.08, 37.17], [-6.75, 0.64, 35.62], [-8.62, 0.38, 32.49], [-7.86, 2.1, 30.95], [-8.62, 0.37, 29.41], [-12.22, -0.0, 51.07], [-5.22, 4.09, 49.52], [-12.23, -0.0, 47.97], [-5.22, 4.08, 44.92], [-12.23, -0.01, 43.37], [-5.22, 4.08, 41.82], [-12.23, -0.01, 38.72], [-5.22, 4.08, 37.17], [-12.23, -0.01, 35.62], [-6.33, 5.54, 32.49], [-7.24, -4.35, 30.96], [-6.33, 5.55, 29.41], [-4.15, 2.58, 51.07], [-4.91, 0.86, 49.52], [-4.15, 2.58, 47.97], [-4.91, 0.86, 44.92], [-4.16, 2.57, 43.37], [-4.91, 0.86, 41.82], [-4.16, 2.57, 38.72], [-4.91, 0.86, 37.17], [-4.16, 2.57, 35.62], [-6.03, 2.32, 32.5], [-5.27, 4.02, 30.95], [-6.02, 2.3, 29.41], [-3.84, -0.65, 51.07], [-4.6, -2.36, 49.52], [-3.84, -0.65, 47.97], [-4.6, -2.37, 44.92], [-3.85, -0.65, 43.37], [-4.6, -2.37, 41.82], [-3.85, -0.65, 38.72], [-4.6, -2.37, 37.17], [-3.85, -0.65, 35.62], [-5.72, -0.91, 32.5], [-4.96, 0.8, 30.97], [-5.72, -0.9, 29.42], [-9.33, -1.29, 51.07], [-10.08, -3.01, 49.52], [-9.33, -1.29, 47.97], [-10.09, -3.01, 44.92], [-9.33, -1.3, 43.37], [-10.09, -3.01, 41.82], [-9.33, -1.3, 38.72], [-10.09, -3.01, 37.17], [-9.33, -1.3, 35.62], [-11.21, -1.56, 32.5], [-10.45, 0.16, 30.96], [-11.21, -1.56, 29.41], [-9.02, -4.52, 51.07], [-2.01, -0.43, 49.52], [-9.02, -4.52, 47.97], [-2.01, -0.43, 44.92], [-9.02, -4.52, 43.37], [-2.01, -0.43, 41.82], [-9.03, -4.52, 38.72], [-2.02, -0.43, 37.17], [-9.03, -4.52, 35.62], [-3.13, 1.02, 32.5], [-10.14, -3.07, 30.96], [-3.13, 1.02, 29.42], [-6.43, -2.58, 51.07], [-7.19, -4.3, 49.52], [-6.43, -2.58, 47.97], [-7.19, -4.3, 44.92], [-6.44, -2.59, 43.37], [-7.19, -4.3, 41.82], [-6.44, -2.59, 38.72], [-7.19, -4.3, 37.17], [-6.44, -2.59, 35.62], [-8.31, -2.85, 32.5], [-7.55, -1.14, 30.96], [-8.31, -2.84, 29.42]], "largest_force_eV_per_A": 0.023}, "notes_on_the_results": {"warnings": ["The joined cell has rearranged, moving an atom of S in WS₂ by 1.8 Å, and another search could end elsewhere.", "Alone, the slab of WS₂ has rearranged, moving an atom of S by 1.8 Å, much as in the joined cell. Its bare levels are that slab's, and the work is measured against it."]}, "run_times": ["structure search with the learned potential PET-MAD and D3 (252 atoms): 496 s on 16 vCPUs (Intel Xeon).", "r²SCAN+rVV10 potentials and edges of a bulk crystal in our DFT code, 2 runs (6 to 8 atoms): 7 s each on 16 vCPUs (AMD EPYC).", "HSE06 band edges of a bulk crystal in our DFT code, 2 runs (6 to 8 atoms): 7 to 10 s each on 16 vCPUs (AMD EPYC).", "r²SCAN+rVV10 relaxation of a slab in our DFT code, 3 runs (108 to 252 atoms): 53 to 971 s each on 16 vCPUs (AMD EPYC, Intel Xeon).", "r²SCAN+rVV10 single point of a slab in our DFT code, 3 runs (108 to 252 atoms): 43 to 489 s each on 16 vCPUs (AMD EPYC)."]}